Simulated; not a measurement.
{"subject": "a clean grain boundary", "material": "Ge (diamond)", "boundary": "Σ3 (22-1)/(001)[1-10] asymmetric tilt boundary", "method": "Plane-wave PAW DFT in our DFT code, at 0 K, without vibrations or spin–orbit coupling. The cell is a periodic bicrystal of 136 atoms, with two equivalent boundaries about 16 Å apart. r²SCAN relaxed its atoms (to 0.01 eV/Å, from a shaken start in place of the program's test for saddles) and its third vector, with the other two held at r²SCAN's bulk lattice. The boundary's energy is the bicrystal's excess over the perfect crystal, on the same k-points in the plane. The work of separation is the energy to part one boundary into two faces in the same repeat, so it has no plastic work and no larger reconstruction. The faces are as the cut leaves them, and may keep part of the boundary. r²SCAN relaxed the faces on a coarser mesh, and their energy is on the bicrystal's. The values in HSE06 and PBEsol are single points on r²SCAN's structures, scaled evenly to each method's own bulk volume. The bicrystal's mesh has 4 k-points, a Gaussian smearing of 0.01 eV is extrapolated to none, and the smooth cutoff's middle is 450 eV in r²SCAN, 300 eV in HSE06 and 450 eV in PBEsol. The search for lower electronic states was on for these energies.", "search": "Potentials only proposed the structures. 3,046 trials, many with annealing, varied the grains' slide and the boundary's number of atoms, in repeats of up to 2 coincidence cells. Most ran on Tersoff's and Kumagai's potentials for silicon, scaled to this lattice, and the learned potential PET-MAD ranked the best. The first two searches, which were independent, ended on the same energy. r²SCAN relaxed 4 candidates, and this is the lowest that ended soundly, or the simplest within 0.003 J/m² plus 0.7% of it. The cut is the weakest that the potential found among 87 flat and wavy ones, with the two weakest compared in r²SCAN.", "lab_check": "Our energies of semiconductors' boundaries have no lab check, as we found no usable measurement in Si or Ge.", "our_tests": "These are of samples from all our crystals. Of 62 boundaries searched again, about three times as long and from other seeds, 4 fell by 3 to 5% in energy and no other by over 1%. In 30, grains 1.7 times as thick changed the energy by 1.3% on average (at most 6.5%), and the excess volume by 0.03 Å (10% of its mean). Relaxing 13 again, with no symmetry and the program's own tolerances and test for saddles, left 12 within 0.5%, while one grain of the other transformed. On six, VASP's r²SCAN was within 3% of our DFT code's in the work of separation, and in the energy within 4%, or 0.003 J/m² for a twin of 0.02.", "doubts": ["Its work of separation is an upper bound, as a larger repeat or a further search may find a weaker cut.", "Some of these results are doubtful; see the notes after them."], "geometry": {"disorientation_deg": 60.0, "lower_grain's_directions": {"x": "[1-10]", "y": "[-1-1-4]"}, "r²SCAN_lattice_constants_A": [5.677, 5.677, 5.677], "in_series": ["the misorientation of the (111) twin, on other planes through [1-10], at 54.7° (the plane's inclination to (111))"]}, "boundary_energy_J_m2": {"r²SCAN": 0.549, "HSE06": 0.556, "PBEsol": 0.442}, "work_of_separation_J_m2": {"r²SCAN": 1.8, "HSE06": 1.76, "PBEsol": 1.64}, "agreement": "The methods agree on the sign of the boundary's energy, and span 21% of r²SCAN's value. The methods agree on the sign of the work of separation, and span 9% of r²SCAN's value.", "r²SCAN_plain_faces": {"about": "r²SCAN relaxed the perfect crystal's slab, 14 Å thick or more and in its smallest repeat, at the flat cut on this plane that the potential found weakest. Where the grains' planes differ, it's the mean of their two slabs. They weren't rebuilt, and here lie well above the faces that the boundary's own cut leaves. The work to those faces is the work of that cleaving less the boundary's energy.", "work_of_cleaving_the_perfect_crystal_J_m2": 2.89, "work_of_separation_to_those_faces_J_m2": 2.34}, "r²SCAN_form": {"about": "A bond joins atoms within 3.07 Å. An atom is disturbed if its nearest shells, of twelve or more atoms, lie, as a root mean square, over a tenth of the shortest bond from their places in either grain. A hole's radius is the distance from its middle to the nearest nucleus. Counts are for one boundary.", "excess_volume_A3_per_A2": 0.13, "repeat_in_coincidence_cells": 2, "repeat's_area_A2": 96.7, "the_boundary's_plane_is": "no mirror or glide plane", "disturbed_atoms_per_nm2": 33.1, "net_bonds_missing_per_nm2": -3.1, "bonds_cut_in_separation_per_nm2": 10.3, "shortest_distances_A": {"bicrystal": {"Ge–Ge": 2.41}, "bulk": {"Ge–Ge": 2.46}}, "roomiest_hole's_radius_A": {"bicrystal": 3.07, "bulk": 2.46}}, "r²SCAN_sites": {"about": "The 12 most disturbed of the boundary's unlike sites, and then the bulk's.", "columns": ["element", "height_over_the_boundary_A", "in_each_repeat", "bonds", "shortest_bond_A", "mean_bond_A", "voronoi_volume_A3", "bader_charge_e", "moment_muB"], "rows": [["Ge", 1.73, 2, 4, 2.48, 2.51, 25.4, 0.0, 0.0], ["Ge", -1.02, 1, 4, 2.46, 2.49, 24.3, 0.02, 0.0], ["Ge", -1.2, 1, 4, 2.46, 2.47, 23.1, -0.01, 0.0], ["Ge", 0.52, 1, 4, 2.41, 2.43, 22.7, -0.03, 0.01], ["Ge", 0.44, 1, 4, 2.41, 2.44, 22.5, -0.03, 0.01], ["Ge", -0.89, 1, 5, 2.41, 2.63, 23.0, 0.02, 0.06], ["Ge", -0.9, 1, 5, 2.41, 2.62, 22.8, 0.02, 0.06], ["Ge", -3.38, 1, 5, 2.41, 2.63, 23.2, 0.02, 0.05], ["Ge", -3.37, 1, 5, 2.42, 2.62, 23.2, 0.01, 0.05], ["Ge", -0.63, 2, 4, 2.45, 2.47, 24.0, 0.01, 0.0], ["Ge", 3.05, 2, 4, 2.46, 2.47, 24.1, 0.01, 0.0], ["Ge", 3.22, 2, 4, 2.43, 2.46, 23.1, -0.01, 0.01], ["Ge", "bulk", null, 4, 2.46, 2.46, 22.9, 0.0, 0.0]]}, "band_edges_eV": "None are given. The boundary has a row of atoms with five bonds, whose band may cross the Fermi level between the sampled k-points.", "r²SCAN_other_forms": [{"repeat_in_coincidence_cells": 2, "boundary_energy_J_m2": 0.552, "excess_volume_A3_per_A2": 0.1}, {"repeat_in_coincidence_cells": 2, "boundary_energy_J_m2": 0.552, "excess_volume_A3_per_A2": 0.13}], "r²SCAN_structure": {"about": "The relaxed bicrystal, in Cartesian Å. One boundary lies at z = 16.21, and the other at about 0.", "cell": [[8.028, 0.0, 0.0], [0.0, 12.042, 0.0], [0.0, -5.12, 32.428]], "atoms": ["Ge 0.05 0.14 0.62", "Ge 3.96 0.14 0.62", "Ge 6.02 5.34 0.88", "Ge 2.01 5.37 0.88", "Ge 6.02 1.46 1.01", "Ge 2.01 1.52 1.19", "Ge 6.02 8.90 1.73", "Ge 2.01 8.90 1.74", "Ge 0.00 10.24 2.11", "Ge 4.01 10.24 2.11", "Ge 8.02 5.61 2.55", "Ge 4.02 5.61 2.55", "Ge 2.01 7.07 3.36", "Ge 6.02 7.08 3.37", "Ge 6.02 2.25 3.43", "Ge 2.01 2.30 3.54", "Ge 8.01 3.62 3.99", "Ge 4.03 3.62 3.99", "Ge 4.01 10.99 4.48", "Ge 0.00 10.99 4.48", "Ge 6.02 0.28 4.92", "Ge 2.01 0.28 4.95", "Ge 6.02 7.78 5.67", "Ge 2.01 7.77 5.68", "Ge 4.01 9.10 6.08", "Ge 0.00 9.10 6.08", "Ge 8.01 4.34 6.38", "Ge 4.03 4.34 6.38", "Ge 2.01 5.67 6.91", "Ge 6.02 5.69 6.93", "Ge 6.02 0.96 7.30", "Ge 2.01 0.96 7.33", "Ge 8.02 2.29 7.76", "Ge 4.02 2.29 7.76", "Ge 4.01 9.75 8.45", "Ge 0.00 9.75 8.45", "Ge 6.02 -0.96 8.87", "Ge 2.01 -0.96 8.90", "Ge 2.01 6.35 9.27", "Ge 6.02 6.38 9.29", "Ge 4.00 7.70 9.83", "Ge 0.01 7.70 9.83", "Ge 8.02 2.94 10.13", "Ge 4.02 2.94 10.13", "Ge 6.02 4.27 10.53", "Ge 2.01 4.26 10.53", "Ge 6.02 -0.28 11.25", "Ge 2.01 -0.28 11.28", "Ge 8.03 1.06 11.72", "Ge 4.02 1.06 11.72", "Ge 3.99 8.42 12.21", "Ge 0.02 8.42 12.21", "Ge 6.02 9.74 12.66", "Ge 2.01 9.79 12.77", "Ge 2.01 4.96 12.84", "Ge 6.02 4.97 12.84", "Ge 4.01 6.44 13.66", "Ge 0.01 6.44 13.66", "Ge 8.02 1.80 14.09", "Ge 4.02 1.80 14.09", "Ge 6.02 3.14 14.47", "Ge 2.01 3.14 14.47", "Ge 6.02 -1.52 15.02", "Ge 2.01 -1.46 15.19", "Ge 6.02 6.67 15.32", "Ge 2.01 6.71 15.33", "Ge 4.07 -0.14 15.59", "Ge 7.98 -0.14 15.59", "Ge 6.02 4.53 16.51", "Ge 2.01 4.55 16.51", "Ge 6.02 8.67 16.65", "Ge 2.01 8.66 16.73", "Ge 4.02 4.45 17.91", "Ge 8.03 4.45 17.91", "Ge 4.73 0.39 17.94", "Ge 7.31 0.39 17.94", "Ge 4.03 8.55 18.07", "Ge 8.01 8.55 18.07", "Ge 4.07 2.40 19.26", "Ge 7.98 2.40 19.26", "Ge 4.02 6.46 19.36", "Ge 8.02 6.46 19.36", "Ge 4.08 -1.48 19.43", "Ge 7.96 -1.48 19.43", "Ge 2.01 2.37 20.66", "Ge 6.02 2.47 20.76", "Ge 2.01 6.47 20.76", "Ge 2.01 -1.46 20.77", "Ge 6.02 6.46 20.78", "Ge 6.02 -1.57 20.91", "Ge 2.01 4.40 22.10", "Ge 2.01 8.51 22.15", "Ge 6.02 4.45 22.18", "Ge 6.02 0.49 22.22", "Ge 6.02 8.44 22.24", "Ge 2.01 0.49 22.25", "Ge 0.01 4.43 23.57", "Ge 4.00 4.43 23.57", "Ge 0.02 -3.57 23.61", "Ge 3.99 -3.57 23.61", "Ge 8.00 0.49 23.65", "Ge 4.04 0.49 23.65", "Ge 0.02 6.44 24.99", "Ge 3.99 6.44 24.99", "Ge 8.01 -1.55 25.02", "Ge 4.03 -1.55 25.02", "Ge 8.01 2.49 25.07", "Ge 4.03 2.49 25.07", "Ge 6.02 6.44 26.39", "Ge 2.01 -1.52 26.39", "Ge 2.01 6.43 26.42", "Ge 2.01 2.47 26.45", "Ge 6.02 -1.59 26.48", "Ge 6.02 2.52 26.53", "Ge 2.01 -3.55 27.72", "Ge 2.01 0.46 27.85", "Ge 6.02 -3.66 27.86", "Ge 6.02 0.45 27.87", "Ge 2.01 4.45 27.87", "Ge 6.02 4.55 27.97", "Ge 3.94 -3.64 29.20", "Ge 0.07 -3.64 29.20", "Ge 4.01 0.47 29.28", "Ge 0.01 0.47 29.28", "Ge 3.96 4.53 29.37", "Ge 0.05 4.53 29.37", "Ge 3.99 -1.63 30.56", "Ge 0.02 -1.63 30.56", "Ge 3.30 6.53 30.69", "Ge 0.72 6.53 30.69", "Ge 4.01 2.47 30.72", "Ge 0.00 2.47 30.72", "Ge 6.02 -1.74 31.90", "Ge 2.01 -1.75 31.98", "Ge 6.02 2.37 32.12", "Ge 2.01 2.39 32.12"]}, "notes_on_the_results": {"doubts": ["On the final mesh the cleaved cell has a force of 0.3 eV/Å left."]}, "run_times": ["search for the boundary's low forms, on Tersoff's potential for silicon (in LAMMPS) and the learned potential PET-MAD, 2 runs: 706 to 951 s each on 16 vCPUs (Intel Xeon).", "search for the boundary's low forms, on Kumagai's potential for silicon (in LAMMPS) and the learned potential PET-MAD, 2 runs: 739 to 940 s each on 16 vCPUs (AMD EPYC, Intel Xeon).", "r²SCAN relaxation of the bulk, in our DFT code (2 atoms): 6 s on 16 vCPUs (AMD EPYC).", "r²SCAN relaxation of one form of the boundary, with single points of it and of the perfect crystal, in our DFT code, 4 runs (132 to 150 atoms): 258 to 486 s each on 16 vCPUs (AMD EPYC 9755, Intel Xeon, Intel Xeon Platinum 8375C).", "r²SCAN single points of the bicrystal and the perfect crystal, in our DFT code, 3 runs (132 to 136 atoms): 328 to 711 s each on 16 vCPUs (AMD EPYC, Intel Xeon).", "search for the weakest cut, on the learned potential PET-MAD (136 atoms): 275 s on 16 vCPUs (AMD EPYC).", "r²SCAN relaxation and single point of the cleaved cell, in our DFT code, 2 runs (136 atoms): 2,118 to 2,225 s each on 16 vCPUs (Intel Xeon).", "HSE06 relaxation of the bulk, in our DFT code (2 atoms): 26 s on 16 vCPUs (AMD EPYC).", "HSE06 single points of the bicrystal and the perfect crystal, in our DFT code (136 atoms): 120 s on one H100.", "HSE06 single point of the cleaved cell, in our DFT code (136 atoms): 68 s on one H100.", "PBEsol relaxation of the bulk, in our DFT code (2 atoms): 5 s on 16 vCPUs (AMD EPYC).", "PBEsol single points of the bicrystal and the perfect crystal, in our DFT code (136 atoms): 1,438 s on 16 vCPUs (Intel Xeon).", "PBEsol single point of the cleaved cell, in our DFT code (136 atoms): 1,092 s on 16 vCPUs (Intel Xeon).", "search for the perfect crystal's weakest flat cut, on the learned potential PET-MAD (30 atoms): 35 s on 8 vCPUs (AMD EPYC).", "r²SCAN relaxation and single point of the cleaved cell, in our DFT code, 2 runs (10 to 30 atoms): 122 to 989 s each on 8 vCPUs (AMD EPYC, Intel Xeon)."]}